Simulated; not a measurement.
{"formula": "BaNi2S4", "space_group": "P2_1/m", "property": "surface energy and band edges", "of": {"face": "(1 0 0)", "terminations": ["half a plane of S, with Ba at 0.45 Å beneath it as cut", "half a plane of S, with S at 1.12 Å and 2 Ni at 1.28 Å beneath it as cut"]}, "method": {"name": "r²SCAN on a slab", "program": "dft"}, "notes": ["The cut leaves half of one plane on each side, and a face that ends in a whole plane can have very different values.", "The cut breaks 8.6 Ba–S (3.17 to 3.29 Å), 4.3 Ni–S (2.20 Å) and 1.1 S–S (2.11 Å) bonds per nm², besides 2.1 Ni–S (3.01 Å) contacts, for the two new faces together.", "The slab's two sides differ, so its energy and stress are their means, and any pair of numbers is in the order of the terminations.", "The slab is bare and stoichiometric. A learned potential (PET-OMat) chose its cut."], "caution": "Some of these results are doubtful; see the notes after them.", "values": {"mean_surface_energy_J_per_m2": null, "ionisation_energy_eV": null, "electron_affinity_eV": null}, "structure": {"cell": {"a": 6.495, "b": 6.515, "c": 7.145, "beta": 109.43}, "sites": [["Ba", "2e", 0.2825, 0.25, 0.4927], ["Ni", "2a", 0, 0, 0], ["Ni", "2e", 0.5125, 0.25, 0.0079], ["S", "2e", 0.0254, 0.25, 0.8004], ["S", "2e", 0.7909, 0.25, 0.5134], ["S", "4f", 0.3595, 0.0034, 0.1237]], "relaxed_in": "r²SCAN", "starting_structure": "a guess, made by putting other elements into another crystal's structure, and relaxing or resizing it with learned potentials", "slab": {"atoms": 84, "thickness_A": 18.4, "surface_cell": {"a": 7.14, "b": 13.03, "gamma": 90.0}}}, "ground_state": {"method": "r²SCAN", "program": "dft", "energy_above_hull_meV_per_atom": 33, "magnetic_order": "none"}, "notes_on_the_results": {"notes": ["As cut, the slab has an electric field inside, from a polar cut or from charge that passes between its sides, and it wasn't relaxed. Another termination of this face needn't have one. Such a field tilts a slab's levels, and makes its energy depend on its thickness. So its figures are unreliable, and none is given as a value.", "The remaining notes are on the crystal's structure and ground state.", "At its size, the gap in r²SCAN is typically 20 to 40% too narrow, by our tests, and can be under half the real one."], "on_the_method": {"known_error": "None applies, since it gives no value."}}, "run_times": {"this_property": ["The learned potential PET-OMat, first guess at the structure, which DFT may not use (14 atoms): 8 s on 4 vCPUs (Intel Xeon).", "The learned potential PET-OMat, screening and relaxations of candidate slabs, 3 runs (at most 128 atoms): from 81 s (1 face) to 12 min (16 faces) on 16 vCPUs, summing to 15 min.", "r²SCAN single point, 31 runs: from 14 s (56 atoms, 6 k-points, cell with vacuum) to 5.5 min (84 atoms, 45 k-points, cell with vacuum) on 16 vCPUs, summing to 44 min.", "r²SCAN single point, 4 runs: from 36 s (14 atoms, 5×5×5 k-mesh) to 1.8 min (14 atoms, 120 k-points) on 4 vCPUs (Intel Xeon), summing to 3.8 min.", "r²SCAN relaxation in a fixed cell, 10 runs (cell with vacuum): from 29 s (42 atoms, 16 k-points, 5 steps) to 4.5 min (56 atoms, 8 k-points, 18 steps) on 16 vCPUs, summing to 19 min.", "r²SCAN single point with band energies, 5 runs (cell with vacuum): from 29 s (42 atoms, 25 k-points, bands at 16 k-points) to 5.5 min (84 atoms, 15 k-points, bands at 14 k-points) on 16 vCPUs, summing to 14 min.", "r²SCAN single point with band energies, 2 runs (14 atoms, bands at 1 k-point): 23 s (48 k-points) and 28 s (80 k-points) on 4 vCPUs (Intel Xeon).", "HSE06 single point with band energies (14 atoms, 48 k-points, bands at 4 k-points): 26 s on 16 vCPUs (Intel Xeon).", "HSE06 single point, 5 runs (cell with vacuum): from 37 s (28 atoms, 9 k-points) to 7.2 min (56 atoms, 6 k-points) on 16 vCPUs, summing to 14 min.", "Together these used 29 vCPU-hours.", "These runs were for 8 cuts of its faces together."]}}